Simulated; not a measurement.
{"material": "F-43m BP(110) on P4/nmm TmOI(001)", "family": "junctions of semiconductors and insulators", "design": {"substrate": "TmOI", "film": "BP", "fit": 1}, "method": "One abrupt interface between two stoichiometric slabs in vacuum, at 0 K, with the film strained to the substrate. Indices are on the axes of each space group's standard setting. Each crystal was relaxed beforehand in r²SCAN+rVV10 in VASP. The learned potential PET-MAD ranked its faces and endings, and with D3 chose the arrangement, and but for magnetic metals and some other magnets set the film's thinning and inner displacements and each slab's far face, which DFT holds as they are. r²SCAN+rVV10 in our DFT code (PAW, 480 eV, dipole correction) relaxed up to 6 Å on each side of the interface, and the same atoms of each slab alone, for up to three pairs of endings. The values are those of the pair with the highest work of separation less the cost of its two cuts, which is the potential's less what the bare slabs gain in DFT. Band edges are those of the unstrained bulk crystals in HSE06, plus any spin–orbit shift from r²SCAN in VASP, lined up by the atoms' potentials in each slab's middle, and followed to the interface along any field there.", "check_against_measurements": {"summary": "The valence offsets were compared with published measurements on 103 pairs, whatever face was measured, and the conduction offsets on 40, many of them derived from measured gaps. They were 0.91 and 0.93 eV off (root mean square). Half of the valence offsets were within 0.38 eV, but 19 missed by over 1 eV, and the worst by 3.9 eV. Sorted afterwards, those with a face that is said to be made neutral by a partly filled plane, or with a warning of a field, did no better than predicting no change, and those with a gap of over 6 eV were about 1.2 eV off. The work and the dipole are unchecked. About a fifth of the library was added after this comparison: most of its magnets, ordered alloys and semimetals, every crystal of over 24 atoms, and those with Pr, Nd or a noble gas.", "properties": {"valence offset": {"bar": "missed, with a mean error in a change of 0.92 eV, against a bar of 0.35 and 1.76 for predicting no change", "least_change_taken_as_resolved": "0.95 eV"}, "conduction offset": {"bar": "missed, with a mean error in a change of 0.70 eV, against a bar of 0.35 and 1.42 for predicting no change", "least_change_taken_as_resolved": "0.95 eV"}}}, "known_limit": "Where our DFT code holds a lanthanide's 4f shell in the core, it uses pslibrary's PAW files with an added f projector. That projector was set by agreement with VASP, so a repeat in VASP isn't wholly independent. Our DFT code often warns that a k-mesh, which is shifted off Γ, lacks the crystal's symmetry. For 107 bulk crystals with that warning, the HSE06 gaps were within 0.1 eV of VASP's. Its effect on the slabs is untested.", "warnings": ["The 4f electrons of Tm are held in the core, as for a trivalent atom, by pslibrary's PAW files with an added f projector that was set by agreement with VASP.", "Nothing tests how far the two crystals would react in time, or whether this interface could be grown. Other faces, endings or oxygen contents can give very different values."], "substrate": {"formula": "TmOI", "space_group": "P4/nmm", "lattice_lengths_A": [3.853, 3.853, 9.14], "face": "(001)", "cells_in_the_ending": 1, "outer_planes_before_relaxing": "I, Tm at 1.9 Å, O₂ at 3.0 Å", "on_the_relaxed_bare_face": "each element's outermost atom lies at a depth of 0.0 Å for I, 1.9 Å for Tm and 3.0 Å for O", "hse06_gap_eV": 4.01, "r2scan_rvv10_gap_without_spin_orbit_coupling_eV": 3.72, "spin_orbit_coupling_included": true, "bare_ionisation_energy_eV": 6.48, "bare_electron_affinity_eV": 2.47}, "film": {"formula": "BP", "space_group": "F-43m", "lattice_lengths_A": [4.527, 4.527, 4.527], "face": "(110)", "cells_in_the_ending": 1, "outer_planes_before_relaxing": "BP, BP at 1.6 Å", "on_the_relaxed_bare_face": "each element's outermost atom lies at a depth of 0.0 Å for P and 0.5 Å for B", "note": "The lattice lengths are the unstrained crystal's, and the bare levels the strained film's.", "hse06_gap_eV": 1.95, "r2scan_rvv10_gap_without_spin_orbit_coupling_eV": 1.38, "spin_orbit_coupling_included": false, "bare_ionisation_energy_eV": 6.19, "bare_electron_affinity_eV": 4.24}, "fit": "6 cells of BP(110) on 6 of TmOI(001), with [1-1-1] along [100], in 89.1 Å² and 240 atoms; the film is strained by +4.2% and −1.7% in the plane and −0.4% along its normal", "values": {"valence_offset_eV": 0.39, "conduction_offset_eV": -1.67, "work_of_separation_J_per_m2": 0.21, "shortest_distance_across_A": 3.77, "interface_dipole_eV": 0.1, "alignment": "straddling (type I), with the lower conduction edge in BP and the higher valence edge in BP"}, "standard_errors": {}, "definitions": {"valence_offset_eV": "The film's valence edge less the substrate's.", "conduction_offset_eV": "The film's conduction edge less the substrate's.", "work_of_separation_J_per_m2": "The energy to part the interface into two relaxed slabs, with the film still strained.", "shortest_distance_across_A": "The shortest distance between an atom of the substrate and one of the film.", "interface_dipole_eV": "How far joining raises the film's levels against the substrate's, from where a common vacuum level puts them."}, "search": ["the learned potential PET-MAD, with D3's dispersion, relaxed 32 placings, and has a work of separation of 0.19 J/m² for this one", "TmOI ends, before relaxing and in one cell of its face, in I, Tm at 1.9 Å, O₂ at 3.0 Å", "BP ends, before relaxing and in one cell of its face, in BP, BP at 1.6 Å", "the potential has no spin, and was given Y in place of Tm"], "other_endings": [], "bonding": "shortest distance across 3.77 Å (P–I, the film's atom first); contacts within 1.17 times their covalent radii and 0.7 Å of both atoms' shortest: none", "structure": {"cell_A": [[7.705, 0.0, 0.0], [0.0, 11.558, 0.0], [0.0, 0.0, 53.76]], "symbols": "I Tm O O Tm I I Tm O O Tm I I Tm O O Tm I I Tm O O Tm I I Tm O O Tm I I Tm O O Tm I I Tm O O Tm I I Tm O O Tm I I Tm O O Tm I I Tm O O Tm I I Tm O O Tm I I Tm O O Tm I B P B P B P B P B P B P B P B P B P B P B P B P B P B P B P B P B P B P B P B P B P B P B P B P B P B P B P B P B P B P B P B P B P B P B P B P B P B P B P B P B P B P B P B P B P B P B P B P B P B P B P B P B P B P B P B P B P B P B P B P B P B P B P B P B P B P B P B P B P B P B P B P B P B P B P B P B P B P B P B P B P B P B P B P", "substrate_atoms": 72, "positions_from_the_learned_potential_A": [[1.93, 11.56, 6.94], [0.0, 1.92, 8.86], [0.0, 11.56, 9.98], [1.93, 1.92, 9.98], [1.93, 0.0, 11.09], [0.0, 1.93, 12.98], [1.93, 0.0, 16.22], [0.0, 1.93, 18.14], [0.0, 11.56, 19.25], [1.93, 1.92, 19.25], [1.92, 0.0, 20.37], [0.03, 1.92, 22.26], [1.93, 3.85, 6.94], [0.0, 5.78, 8.86], [0.0, 3.85, 9.98], [1.93, 5.78, 9.98], [1.93, 3.85, 11.09], [0.0, 5.78, 12.98], [1.93, 3.85, 16.22], [7.7, 5.78, 18.14], [0.0, 3.85, 19.25], [1.93, 5.78, 19.25], [1.93, 3.85, 20.36], [0.01, 5.77, 22.3], [1.93, 7.7, 6.94], [0.0, 9.63, 8.86], [0.0, 7.7, 9.98], [1.93, 9.63, 9.98], [1.93, 7.71, 11.09], [0.0, 9.63, 12.98], [1.93, 7.71, 16.22], [7.7, 9.63, 18.14], [7.7, 7.7, 19.25], [1.92, 9.63, 19.25], [1.92, 7.7, 20.36], [7.67, 9.63, 22.28], [5.78, 11.56, 6.94], [3.85, 1.92, 8.86], [3.85, 11.56, 9.98], [5.78, 1.92, 9.98], [5.78, 0.0, 11.09], [3.85, 1.93, 12.98], [5.78, 0.0, 16.22], [3.85, 1.92, 18.14], [3.85, 11.56, 19.26], [5.78, 1.92, 19.25], [5.78, 11.56, 20.36], [3.88, 1.93, 22.3], [5.78, 3.85, 6.94], [3.85, 5.78, 8.86], [3.85, 3.85, 9.98], [5.78, 5.78, 9.98], [5.78, 3.85, 11.09], [3.85, 5.78, 12.98], [5.78, 3.85, 16.22], [3.85, 5.78, 18.14], [3.86, 3.85, 19.24], [5.78, 5.78, 19.25], [5.78, 3.85, 20.36], [3.86, 5.78, 22.24], [5.78, 7.7, 6.94], [3.85, 9.63, 8.86], [3.85, 7.7, 9.98], [5.78, 9.63, 9.98], [5.78, 7.71, 11.09], [3.85, 9.63, 12.98], [5.78, 7.71, 16.22], [3.85, 9.63, 18.14], [3.85, 7.71, 19.25], [5.78, 9.63, 19.25], [5.78, 7.7, 20.36], [3.83, 9.62, 22.3], [5.84, 8.61, 46.35], [4.01, 8.42, 46.82], [3.44, 9.4, 45.13], [6.64, 7.43, 45.11], [6.0, 8.44, 43.51], [4.06, 8.43, 43.52], [3.43, 9.4, 41.92], [6.63, 7.46, 41.92], [6.0, 8.44, 40.33], [4.06, 8.43, 40.33], [3.43, 9.4, 38.73], [6.63, 7.46, 38.73], [6.0, 8.44, 37.14], [4.06, 8.43, 37.14], [3.43, 9.4, 35.54], [6.63, 7.46, 35.54], [6.0, 8.44, 33.95], [4.06, 8.43, 33.95], [3.43, 9.4, 32.35], [6.63, 7.46, 32.35], [6.0, 8.44, 30.76], [4.06, 8.43, 30.76], [3.43, 9.41, 29.17], [6.63, 7.47, 29.17], [6.01, 8.44, 27.56], [4.08, 8.39, 27.57], [3.28, 9.58, 26.33], [6.58, 7.45, 25.87], [5.84, 2.83, 46.35], [4.01, 2.64, 46.82], [3.44, 3.62, 45.13], [6.64, 1.65, 45.11], [6.0, 2.66, 43.51], [4.06, 2.65, 43.52], [3.43, 3.62, 41.92], [6.63, 1.69, 41.92], [6.0, 2.66, 40.33], [4.06, 2.65, 40.33], [3.43, 3.62, 38.73], [6.63, 1.69, 38.73], [6.0, 2.66, 37.14], [4.06, 2.65, 37.14], [3.43, 3.62, 35.54], [6.63, 1.69, 35.54], [6.0, 2.66, 33.95], [4.06, 2.65, 33.95], [3.43, 3.62, 32.35], [6.63, 1.69, 32.35], [6.0, 2.66, 30.76], [4.06, 2.65, 30.76], [3.44, 3.63, 29.17], [6.63, 1.69, 29.17], [6.01, 2.66, 27.56], [4.08, 2.61, 27.57], [3.27, 3.8, 26.32], [6.58, 1.68, 25.87], [0.7, 10.54, 46.35], [6.58, 10.34, 46.82], [6.0, 11.33, 45.13], [1.51, 9.35, 45.11], [0.86, 10.37, 43.51], [6.63, 10.36, 43.52], [6.0, 11.33, 41.92], [1.49, 9.39, 41.92], [0.86, 10.37, 40.33], [6.63, 10.35, 40.33], [6.0, 11.33, 38.73], [1.49, 9.39, 38.73], [0.86, 10.37, 37.14], [6.63, 10.35, 37.14], [6.0, 11.33, 35.54], [1.49, 9.39, 35.54], [0.86, 10.37, 33.95], [6.63, 10.35, 33.95], [6.0, 11.33, 32.35], [1.49, 9.39, 32.35], [0.87, 10.37, 30.76], [6.63, 10.35, 30.76], [6.0, 11.33, 29.17], [1.49, 9.39, 29.17], [0.87, 10.36, 27.56], [6.65, 10.32, 27.56], [5.84, 11.5, 26.31], [1.45, 9.38, 25.87], [0.7, 4.76, 46.35], [6.58, 4.57, 46.82], [6.0, 5.55, 45.13], [1.51, 3.57, 45.11], [0.86, 4.59, 43.51], [6.63, 4.58, 43.52], [6.0, 5.55, 41.92], [1.49, 3.61, 41.92], [0.86, 4.59, 40.33], [6.63, 4.58, 40.33], [6.0, 5.55, 38.73], [1.49, 3.61, 38.73], [0.86, 4.59, 37.14], [6.63, 4.58, 37.14], [6.0, 5.55, 35.54], [1.49, 3.61, 35.54], [0.86, 4.59, 33.95], [6.63, 4.58, 33.95], [6.0, 5.55, 32.35], [1.49, 3.61, 32.35], [0.87, 4.59, 30.76], [6.63, 4.57, 30.76], [6.0, 5.55, 29.17], [1.49, 3.61, 29.16], [0.87, 4.58, 27.55], [6.65, 4.54, 27.56], [5.85, 5.72, 26.32], [1.45, 3.6, 25.86], [3.27, 0.91, 46.35], [1.44, 0.71, 46.82], [0.87, 1.69, 45.13], [4.07, 11.28, 45.11], [3.43, 0.74, 43.51], [1.49, 0.72, 43.52], [0.86, 1.7, 41.92], [4.06, 11.32, 41.92], [3.43, 0.73, 40.33], [1.49, 0.72, 40.33], [0.86, 1.7, 38.73], [4.06, 11.32, 38.73], [3.43, 0.73, 37.14], [1.49, 0.72, 37.14], [0.86, 1.7, 35.54], [4.06, 11.32, 35.54], [3.43, 0.73, 33.95], [1.49, 0.72, 33.95], [0.86, 1.7, 32.35], [4.06, 11.32, 32.35], [3.44, 0.73, 30.76], [1.49, 0.72, 30.76], [0.87, 1.7, 29.17], [4.06, 11.32, 29.16], [3.44, 0.73, 27.55], [1.51, 0.69, 27.56], [0.71, 1.87, 26.32], [4.01, 11.3, 25.87], [3.27, 6.69, 46.35], [1.44, 6.49, 46.82], [0.87, 7.47, 45.13], [4.07, 5.5, 45.11], [3.43, 6.52, 43.51], [1.49, 6.5, 43.52], [0.86, 7.48, 41.92], [4.06, 5.54, 41.92], [3.43, 6.51, 40.33], [1.49, 6.5, 40.33], [0.86, 7.48, 38.73], [4.06, 5.54, 38.73], [3.43, 6.51, 37.14], [1.49, 6.5, 37.14], [0.86, 7.48, 35.54], [4.06, 5.54, 35.54], [3.43, 6.51, 33.95], [1.49, 6.5, 33.95], [0.86, 7.48, 32.35], [4.06, 5.54, 32.35], [3.44, 6.51, 30.76], [1.49, 6.5, 30.76], [0.87, 7.48, 29.17], [4.06, 5.54, 29.17], [3.44, 6.51, 27.57], [1.51, 6.47, 27.56], [0.71, 7.65, 26.32], [4.02, 5.53, 25.9]], "relaxed_positions_A": [[1.93, 11.56, 6.94], [0.0, 1.92, 8.86], [0.0, 11.56, 9.98], [1.93, 1.92, 9.98], [1.93, 0.0, 11.09], [0.0, 1.93, 12.98], [1.93, 0.0, 16.22], [0.0, 1.93, 18.12], [-0.0, 11.56, 19.18], [1.93, 1.92, 19.18], [1.92, 0.0, 20.24], [0.05, 1.93, 22.13], [1.93, 3.85, 6.94], [0.0, 5.78, 8.86], [0.0, 3.85, 9.98], [1.93, 5.78, 9.98], [1.93, 3.85, 11.09], [0.0, 5.78, 12.98], [1.93, 3.85, 16.22], [7.71, 5.78, 18.12], [0.0, 3.85, 19.18], [1.92, 5.78, 19.18], [1.93, 3.85, 20.24], [0.0, 5.78, 22.16], [1.93, 7.7, 6.94], [0.0, 9.63, 8.86], [0.0, 7.7, 9.98], [1.93, 9.63, 9.98], [1.93, 7.71, 11.09], [0.0, 9.63, 12.98], [1.93, 7.71, 16.22], [7.7, 9.63, 18.12], [7.7, 7.7, 19.18], [1.92, 9.63, 19.18], [1.92, 7.7, 20.24], [7.65, 9.64, 22.14], [5.78, 11.56, 6.94], [3.85, 1.92, 8.86], [3.85, 11.56, 9.98], [5.78, 1.92, 9.98], [5.78, 0.0, 11.09], [3.85, 1.93, 12.98], [5.78, 0.0, 16.22], [3.86, 1.92, 18.12], [3.85, 11.56, 19.19], [5.78, 1.93, 19.18], [5.78, 11.56, 20.24], [3.9, 1.93, 22.16], [5.78, 3.85, 6.94], [3.85, 5.78, 8.86], [3.85, 3.85, 9.98], [5.78, 5.78, 9.98], [5.78, 3.85, 11.09], [3.85, 5.78, 12.98], [5.78, 3.85, 16.22], [3.85, 5.78, 18.12], [3.86, 3.85, 19.17], [5.78, 5.78, 19.18], [5.78, 3.85, 20.24], [3.85, 5.78, 22.1], [5.78, 7.7, 6.94], [3.85, 9.63, 8.86], [3.85, 7.7, 9.98], [5.78, 9.63, 9.98], [5.78, 7.71, 11.09], [3.85, 9.63, 12.98], [5.78, 7.71, 16.22], [3.85, 9.63, 18.12], [3.85, 7.71, 19.18], [5.77, 9.63, 19.18], [5.78, 7.71, 20.24], [3.81, 9.62, 22.15], [5.85, 8.61, 46.33], [4.02, 8.41, 46.8], [3.45, 9.4, 45.11], [6.65, 7.42, 45.09], [6.01, 8.44, 43.49], [4.07, 8.43, 43.5], [3.44, 9.4, 41.9], [6.64, 7.46, 41.9], [6.01, 8.44, 40.31], [4.07, 8.43, 40.31], [3.44, 9.4, 38.71], [6.64, 7.46, 38.71], [6.01, 8.44, 37.12], [4.07, 8.43, 37.12], [3.44, 9.4, 35.52], [6.64, 7.46, 35.52], [6.01, 8.44, 33.93], [4.07, 8.43, 33.93], [3.44, 9.4, 32.33], [6.64, 7.46, 32.33], [6.01, 8.43, 30.73], [4.07, 8.42, 30.74], [3.44, 9.4, 29.15], [6.64, 7.46, 29.13], [6.01, 8.44, 27.53], [4.08, 8.39, 27.53], [3.27, 9.57, 26.3], [6.57, 7.46, 25.83], [5.85, 2.83, 46.33], [4.02, 2.64, 46.8], [3.45, 3.62, 45.11], [6.65, 1.65, 45.09], [6.01, 2.66, 43.49], [4.07, 2.65, 43.5], [3.44, 3.62, 41.9], [6.64, 1.68, 41.9], [6.01, 2.66, 40.31], [4.07, 2.65, 40.31], [3.44, 3.62, 38.71], [6.64, 1.68, 38.71], [6.01, 2.66, 37.12], [4.07, 2.65, 37.12], [3.44, 3.62, 35.52], [6.64, 1.68, 35.52], [6.01, 2.66, 33.93], [4.07, 2.65, 33.93], [3.44, 3.62, 32.33], [6.64, 1.68, 32.33], [6.01, 2.66, 30.74], [4.07, 2.64, 30.74], [3.44, 3.62, 29.15], [6.63, 1.69, 29.13], [6.01, 2.66, 27.54], [4.08, 2.61, 27.54], [3.26, 3.79, 26.31], [6.57, 1.68, 25.84], [0.71, 10.54, 46.33], [6.59, 10.34, 46.8], [6.02, 11.32, 45.11], [1.52, 9.35, 45.09], [0.87, 10.37, 43.49], [6.64, 10.35, 43.5], [6.01, 11.33, 41.9], [1.5, 9.39, 41.9], [0.88, 10.36, 40.31], [6.64, 10.35, 40.31], [6.01, 11.33, 38.71], [1.5, 9.39, 38.71], [0.88, 10.36, 37.12], [6.64, 10.35, 37.12], [6.01, 11.33, 35.52], [1.5, 9.39, 35.52], [0.88, 10.36, 33.93], [6.64, 10.35, 33.93], [6.01, 11.33, 32.33], [1.5, 9.39, 32.33], [0.88, 10.36, 30.74], [6.64, 10.35, 30.74], [6.01, 11.33, 29.14], [1.5, 9.39, 29.13], [0.87, 10.37, 27.53], [6.65, 10.31, 27.53], [5.84, 11.5, 26.31], [1.44, 9.38, 25.84], [0.71, 4.76, 46.33], [6.59, 4.56, 46.8], [6.02, 5.54, 45.11], [1.52, 3.57, 45.09], [0.87, 4.59, 43.49], [6.64, 4.57, 43.5], [6.01, 5.55, 41.9], [1.5, 3.61, 41.9], [0.88, 4.58, 40.31], [6.64, 4.57, 40.31], [6.01, 5.55, 38.71], [1.5, 3.61, 38.71], [0.88, 4.58, 37.12], [6.64, 4.57, 37.12], [6.01, 5.55, 35.52], [1.5, 3.61, 35.52], [0.88, 4.58, 33.93], [6.64, 4.57, 33.93], [6.01, 5.55, 32.33], [1.5, 3.61, 32.33], [0.87, 4.58, 30.74], [6.64, 4.57, 30.74], [6.01, 5.55, 29.15], [1.5, 3.61, 29.13], [0.87, 4.58, 27.53], [6.65, 4.54, 27.53], [5.83, 5.73, 26.31], [1.43, 3.61, 25.83], [3.28, 0.9, 46.33], [1.45, 0.71, 46.8], [0.88, 1.69, 45.11], [4.09, 11.28, 45.09], [3.44, 0.73, 43.49], [1.5, 0.72, 43.5], [0.88, 1.7, 41.9], [4.07, 11.31, 41.9], [3.44, 0.73, 40.31], [1.5, 0.72, 40.31], [0.88, 1.7, 38.71], [4.07, 11.31, 38.71], [3.44, 0.73, 37.12], [1.5, 0.72, 37.12], [0.88, 1.7, 35.52], [4.07, 11.31, 35.52], [3.44, 0.73, 33.93], [1.5, 0.72, 33.93], [0.88, 1.7, 32.33], [4.07, 11.31, 32.33], [3.44, 0.73, 30.73], [1.5, 0.72, 30.74], [0.87, 1.7, 29.14], [4.07, 11.31, 29.13], [3.44, 0.73, 27.54], [1.51, 0.68, 27.53], [0.7, 1.87, 26.3], [4.0, 11.31, 25.84], [3.28, 6.68, 46.33], [1.45, 6.49, 46.8], [0.88, 7.47, 45.11], [4.09, 5.5, 45.09], [3.44, 6.51, 43.49], [1.5, 6.5, 43.5], [0.88, 7.47, 41.9], [4.07, 5.54, 41.9], [3.44, 6.51, 40.31], [1.5, 6.5, 40.31], [0.88, 7.47, 38.71], [4.07, 5.54, 38.71], [3.44, 6.51, 37.12], [1.5, 6.5, 37.12], [0.88, 7.47, 35.52], [4.07, 5.54, 35.52], [3.44, 6.51, 33.93], [1.5, 6.5, 33.93], [0.88, 7.47, 32.33], [4.07, 5.54, 32.33], [3.44, 6.51, 30.74], [1.5, 6.5, 30.74], [0.87, 7.48, 29.15], [4.07, 5.54, 29.14], [3.44, 6.52, 27.54], [1.51, 6.46, 27.53], [0.69, 7.65, 26.3], [4.0, 5.53, 25.86]], "largest_force_eV_per_A": 0.064}, "notes_on_the_results": {"warnings": ["In the slab of TmOI, the elements' potentials have shifted from the bulk's by amounts that differ by 0.31 eV, and their mean places its edges."]}, "run_times": ["structure search with the learned potential PET-MAD and D3 (240 atoms): 587 s on 16 vCPUs (Intel Xeon).", "r²SCAN+rVV10 potentials and edges of a bulk crystal in our DFT code, 2 runs (2 to 6 atoms): 6 s each on 16 vCPUs (AMD EPYC, Intel Xeon).", "HSE06 band edges of a bulk crystal in our DFT code (6 atoms): 29 s on 16 vCPUs (AMD EPYC).", "HSE06 band edges of a bulk crystal in our DFT code (2 atoms): 7 s on 16 vCPUs (Intel Xeon).", "r²SCAN+rVV10 relaxation of a slab in our DFT code, 3 runs (72 to 240 atoms): 109 to 544 s each on 16 vCPUs (AMD EPYC).", "r²SCAN+rVV10 single point of a slab in our DFT code, 3 runs (72 to 240 atoms): 67 to 302 s each on 16 vCPUs (AMD EPYC)."]}